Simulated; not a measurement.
{"material": "P6₃/mmc NiAs(10-11) on Pnnm InS(100)", "family": "metals on semiconductors and insulators", "design": {"substrate": "InS", "film": "NiAs", "fit": 1}, "method": "One abrupt interface between two stoichiometric slabs in vacuum, at 0 K, with the film strained to the substrate. Indices are on the axes of each space group's standard setting. Each crystal was relaxed beforehand in r²SCAN+rVV10 in VASP. The learned potential PET-MAD ranked its faces and endings, and with D3 chose the arrangement, and but for magnetic metals and some other magnets set the film's thinning and inner displacements and each slab's far face, which DFT holds as they are. r²SCAN+rVV10 in our DFT code (PAW, 480 eV, dipole correction) relaxed up to 6 Å on each side of the interface, and the same atoms of each slab alone, for up to three pairs of endings. The values are those of the pair with the highest work of separation less the cost of its two cuts, which is the potential's less what the bare slabs gain in DFT. That pair's bare film is then compared, by its shape, with a table, made once beforehand, of the substrates that this library's calculations relaxed for the same cut of its face. Here the most like of them lies clearly above the lowest in a cell that tiles this one, of those with no more paired anions. So the film is also started from that lowest slab, strained to fit, and relaxed and run in the same way as the search's. It ends 0.16 J/m² lower, so the work of separation, the film's bare levels and the dipole are that film's. Band edges are those of the unstrained bulk crystals in HSE06, plus any spin–orbit shift, lined up by the atoms' potentials in each slab's middle, and followed to the interface along any field there. The spin–orbit shifts of InS are from r²SCAN in VASP.", "check_against_measurements": {"summary": "The barriers were compared with published measurements on 249 pairs, whatever face was measured and with a pair's two barriers related by its measured gap, and were 0.45 eV off for electrons and 0.53 for holes (root mean square), with the largest misses on wide gaps. Their differences between two substrates under one metal beat predicting none, though for electrons only narrowly without the gaps of over 5 eV, but those between two metals on one substrate didn't: they were 0.44 eV off against 0.38, though 70% of those measured at 0.2 eV or more had the right sign. The works were compared with those of 62 pairs, mostly from liquid drops on ceramics or glass and then raised by 28% (the median by which the solid metals' calculated surface energies exceed their liquids' measured surface tensions), and were 0.76 J/m² too high on average, most of all on nitrides, SiC and diamond, and their differences were worse than predicting none (1.04 against 0.54 J/m²). The dipole is unchecked. Where two metals' barriers were calculated to differ by 0.65 eV or more, the measured difference was typically a third of that, so a ranking of metals is the calculation's, and may not hold in real contacts. The 25 electron barriers that were calculated at 0.6 eV or less, with 1.5 eV or more for holes, were 0.5 eV too low on average. About a fifth of the library was added after this comparison: most of its magnets, ordered alloys and semimetals, every crystal of over 24 atoms, and those with Pr, Nd or a noble gas. Eleven electron barriers with those metals, seven of them Cr's, were then 0.77 eV off, or 0.43 without Cr on BN, which was 2.2 eV too low. Three more were stopped unfinished.", "properties": {"electron barrier": {"bar": "missed, with an error in a change of substrate of 0.63 eV, against a bar of 0.40 and 1.31 for predicting no change", "least_change_taken_as_resolved": "0.65 eV"}, "hole barrier": {"bar": "missed, with an error in a change of substrate of 0.80 eV, against a bar of 0.40 and 1.71 for predicting no change", "least_change_taken_as_resolved": "0.8 eV"}}, "failed": {"a barrier's change between two metals on one substrate": "an error of 0.44 eV, against a bar of 0.40 and 0.38 for predicting no change", "work of separation": "an error in a change of 1.04 J/m², against a bar of 0.45 and 0.54 for predicting no change"}}, "known_limit": "Against measurements of liquid metals on crystals with a gap, this method's works of separation did worse than predicting no change. They are those of ideal, clean faces, and can be many times the measured ones, above all on diamond, SiC and nitrides.", "warnings": ["Nothing tests how far the two crystals would react in time, or whether this interface could be grown. Other faces, endings or oxygen contents can give very different values."], "caution": "Some of these results are doubtful; see the notes after them.", "substrate": {"formula": "InS", "space_group": "Pnnm", "lattice_lengths_A": [4.488, 10.7, 3.954], "face": "(100)", "cells_in_the_ending": 1, "outer_planes_before_relaxing": "S, In at 1.6 Å, S at 2.2 Å, In at 2.7 Å (the cut goes through a plane of S₂, and leaves it partly filled, with S)", "on_the_relaxed_bare_face": "each element's outermost atom lies at a depth of 0.0 Å for S and 1.3 Å for In", "hse06_gap_eV": 1.83, "r2scan_rvv10_gap_without_spin_orbit_coupling_eV": 1.48, "spin_orbit_coupling_included": true, "bare_ionisation_energy_eV": 7.26, "bare_electron_affinity_eV": 5.42}, "film": {"formula": "NiAs", "space_group": "P6_3/mmc", "lattice_lengths_A": [3.593, 3.593, 4.999], "face": "(10-11)", "cells_in_the_ending": 1, "outer_planes_before_relaxing": "Ni, NiAs at 1.2 Å, As at 1.5 Å, Ni at 2.6 Å", "on_the_relaxed_bare_face": "each element's outermost atom lies at a depth of 0.0 Å for As and 0.0 Å for Ni", "note": "The lattice lengths are the unstrained crystal's, and the bare levels the strained film's.", "bare_work_function_eV": 4.8}, "fit": "6 cells of NiAs(10-11) on 3 of InS(100), with [1-210] along [010], in 126.9 Å² and 240 atoms; the film is strained by +0.7% and −0.8% in the plane and +0.2% along its normal", "values": {"electron_barrier_eV": 0.04, "hole_barrier_eV": 1.8, "work_of_separation_J_per_m2": 0.54, "shortest_distance_across_A": 2.18, "interface_dipole_eV": -0.66}, "standard_errors": {"electron_barrier_eV": 0.2, "hole_barrier_eV": 0.2, "interface_dipole_eV": 0.2}, "definitions": {"electron_barrier_eV": "The substrate's conduction edge less the Fermi level.", "hole_barrier_eV": "The Fermi level less the substrate's valence edge.", "work_of_separation_J_per_m2": "The energy to part the interface into two relaxed slabs, with the film still strained.", "shortest_distance_across_A": "The shortest distance between an atom of the substrate and one of the film.", "interface_dipole_eV": "How far joining raises the film's levels against the substrate's, from where a common vacuum level puts them.", "standard_errors": "Rough allowances for tied endings, a field in a slab, charge in r²SCAN's bands or a semimetal's gap on the k-mesh. They aren't statistical, and leave out the method's own error."}, "search": ["the learned potential PET-MAD, with D3's dispersion, relaxed 32 placings of 2 pairs of endings, and has a work of separation of 0.74 J/m² for this one, against its own bare slabs", "InS ends, before relaxing and in one cell of its face, in S, In at 1.6 Å, S at 2.2 Å, In at 2.7 Å (the cut goes through a plane of S₂, and leaves it partly filled, with S)", "NiAs ends, before relaxing and in one cell of its face, in Ni, NiAs at 1.2 Å, As at 1.5 Å, Ni at 2.6 Å"], "other_endings": ["with NiAs ending in NiAs, As at 0.4 Å, Ni at 1.5 Å, NiAs at 2.8 Å, the search's own cells rank 0.39 J/m² behind in the same DFT, and that pair was taken no further"], "bonding": "shortest distance across 2.18 Å (Ni–S, the film's atom first); contacts within 1.17 times their covalent radii and 0.7 Å of both atoms' shortest: Ni–S 4.7 per nm² at 2.18–2.47 Å, Ni–In 0.8 per nm² at 2.48 Å", "structure": {"cell_A": [[0.0, 10.7, 0.0], [-11.863, 0.0, 0.0], [0.0, 0.0, 50.4]], "symbols": "S In S In In S S In In S S In In S S In In S S In In S S In In S S In In S S In In S S In In S In S S In S In In S S In In S S In In S S In In S S In In S S In In S S In In S S In In S S In In S In S S In S In In S S In In S S In In S S In In S S In In S S In In S S In In S S In In S S In In S In S As Ni As Ni As Ni As Ni As Ni As Ni As Ni As Ni As Ni As Ni As Ni As Ni As Ni As Ni As Ni As Ni As Ni As Ni As Ni As Ni As Ni As Ni As Ni As Ni As Ni As Ni As Ni As Ni As Ni As Ni As Ni As Ni As Ni As Ni As Ni As Ni As Ni As Ni As Ni As Ni As Ni As Ni As Ni As Ni As Ni As Ni As Ni As Ni As Ni As Ni As Ni As Ni As Ni As Ni As Ni As Ni As Ni As Ni As Ni As Ni", "substrate_atoms": 120, "positions_from_the_learned_potential_A": [[-7.9, 6.6, 6.63], [-5.93, 6.92, 7.96], [-5.93, 9.19, 9.11], [-5.94, 4.71, 9.83], [-7.91, 9.35, 10.67], [-7.91, 3.4, 10.83], [-7.9, 6.92, 11.49], [-7.91, 1.15, 11.97], [-5.93, 6.64, 13.1], [-5.93, 1.64, 13.53], [-5.93, 9.06, 13.7], [-5.93, 4.07, 14.18], [-7.91, 9.42, 15.3], [-7.91, 3.71, 15.77], [-7.91, 6.99, 15.94], [-7.91, 1.28, 16.42], [-5.93, 6.62, 17.54], [-5.93, 1.64, 18.02], [-5.93, 9.06, 18.19], [-5.93, 4.07, 18.66], [-7.91, 9.42, 19.79], [-7.91, 3.71, 20.26], [-7.91, 6.99, 20.43], [-7.91, 1.28, 20.91], [-5.93, 6.62, 22.03], [-5.93, 1.64, 22.51], [-5.93, 9.06, 22.68], [-5.93, 4.07, 23.15], [-7.91, 9.42, 24.27], [-7.93, 3.81, 24.72], [-7.85, 6.96, 25.02], [-8.02, 1.35, 25.19], [-5.86, 6.32, 26.54], [-6.03, 1.55, 26.81], [-5.71, 8.02, 28.36], [-6.14, 3.88, 27.8], [-7.84, 9.27, 27.56], [-8.09, 3.43, 29.38], [-8.27, 0.88, 29.13], [-6.14, 0.39, 30.52], [-3.95, 6.6, 6.63], [-1.97, 6.92, 7.96], [-1.97, 9.19, 9.11], [-1.98, 4.71, 9.83], [-3.95, 9.35, 10.67], [-3.96, 3.4, 10.83], [-3.95, 6.92, 11.49], [-3.96, 1.15, 11.97], [-1.97, 6.64, 13.1], [-1.98, 1.64, 13.53], [-1.98, 9.06, 13.7], [-1.98, 4.07, 14.18], [-3.95, 9.42, 15.3], [-3.95, 3.71, 15.77], [-3.95, 6.99, 15.94], [-3.95, 1.28, 16.42], [-1.98, 6.62, 17.54], [-1.98, 1.64, 18.02], [-1.98, 9.06, 18.19], [-1.98, 4.07, 18.66], [-3.95, 9.42, 19.79], [-3.95, 3.71, 20.26], [-3.95, 6.99, 20.43], [-3.95, 1.28, 20.91], [-1.98, 6.62, 22.03], [-1.98, 1.64, 22.51], [-1.98, 9.06, 22.68], [-1.98, 4.07, 23.15], [-3.95, 9.42, 24.27], [-3.94, 3.85, 24.76], [-3.89, 6.97, 25.04], [-4.08, 1.39, 25.14], [-1.84, 6.6, 26.54], [-1.91, 1.76, 26.92], [-1.48, 8.67, 27.85], [-2.18, 4.18, 27.86], [-3.86, 9.57, 27.48], [-4.12, 3.59, 29.36], [-4.09, 1.04, 29.21], [-2.12, 0.23, 30.68], [-11.86, 6.6, 6.63], [-9.88, 6.92, 7.96], [-9.88, 9.19, 9.11], [-9.89, 4.71, 9.83], [-11.86, 9.35, 10.67], [-0.01, 3.4, 10.83], [-11.86, 6.92, 11.49], [-0.0, 1.15, 11.97], [-9.88, 6.64, 13.1], [-9.89, 1.64, 13.53], [-9.89, 9.06, 13.7], [-9.89, 4.07, 14.18], [0.0, 9.42, 15.3], [0.0, 3.71, 15.77], [0.0, 6.99, 15.94], [0.0, 1.28, 16.42], [-9.89, 6.62, 17.54], [-9.89, 1.64, 18.02], [-9.89, 9.06, 18.19], [-9.89, 4.07, 18.66], [0.0, 9.42, 19.79], [0.0, 3.71, 20.26], [0.0, 6.99, 20.43], [0.0, 1.28, 20.91], [-9.89, 6.62, 22.03], [-9.89, 1.64, 22.51], [-9.89, 9.06, 22.68], [-9.89, 4.07, 23.15], [0.0, 9.42, 24.27], [-0.01, 3.78, 24.71], [-11.77, 7.0, 24.96], [-0.05, 1.34, 25.19], [-9.85, 6.3, 26.47], [-10.01, 1.54, 26.86], [-9.49, 7.59, 28.54], [-10.02, 3.91, 27.81], [-11.68, 8.15, 29.84], [-0.16, 3.79, 29.52], [-0.55, 1.32, 29.06], [-10.62, 10.68, 30.04], [-6.23, 2.14, 43.77], [-1.85, 2.14, 43.29], [-3.34, 3.92, 43.36], [-5.5, 3.93, 42.26], [-1.66, 2.15, 41.04], [-3.31, 3.93, 40.92], [-4.98, 2.14, 40.74], [-1.19, 3.93, 39.53], [-3.36, 3.93, 38.49], [-4.98, 2.15, 38.27], [-0.67, 2.15, 38.04], [-2.84, 2.13, 36.96], [-4.94, 2.16, 35.78], [-0.73, 2.21, 35.58], [-2.38, 3.93, 35.47], [-4.47, 4.12, 34.33], [-0.59, 2.2, 33.13], [-2.31, 3.81, 33.11], [-3.98, 2.21, 32.81], [-0.09, 3.99, 31.77], [-0.3, 3.92, 43.77], [-7.78, 3.92, 43.29], [-9.27, 5.7, 43.36], [-11.43, 5.71, 42.26], [-7.59, 3.93, 41.04], [-9.24, 5.71, 40.92], [-10.91, 3.93, 40.74], [-7.13, 5.71, 39.53], [-9.29, 5.71, 38.49], [-10.91, 3.93, 38.27], [-6.6, 3.93, 38.04], [-8.78, 3.96, 36.97], [-10.9, 3.99, 35.81], [-6.65, 3.87, 35.61], [-8.3, 5.72, 35.42], [-10.45, 5.84, 34.22], [-6.67, 3.87, 33.19], [-8.25, 5.66, 33.09], [-9.84, 3.94, 32.7], [-5.86, 5.71, 32.21], [-6.23, 9.27, 43.77], [-1.85, 9.27, 43.29], [-3.34, 0.35, 43.36], [-5.5, 0.36, 42.26], [-1.66, 9.28, 41.04], [-3.31, 0.36, 40.92], [-4.98, 9.28, 40.74], [-1.19, 0.36, 39.53], [-3.36, 0.36, 38.49], [-4.98, 9.28, 38.27], [-0.67, 9.28, 38.04], [-2.86, 9.29, 36.94], [-4.96, 9.25, 35.79], [-0.71, 9.3, 35.66], [-2.31, 0.38, 35.35], [-4.52, 0.34, 34.25], [-0.79, 9.28, 33.27], [-2.33, 0.48, 32.96], [-3.93, 9.21, 32.76], [-0.03, 0.31, 31.85], [-0.3, 0.36, 43.77], [-7.78, 0.35, 43.29], [-9.27, 2.14, 43.36], [-11.43, 2.14, 42.26], [-7.59, 0.36, 41.04], [-9.24, 2.15, 40.92], [-10.91, 0.36, 40.74], [-7.13, 2.15, 39.53], [-9.29, 2.15, 38.49], [-10.91, 0.36, 38.27], [-6.6, 0.36, 38.04], [-8.8, 0.36, 36.97], [-10.96, 0.35, 35.83], [-6.6, 0.36, 35.74], [-8.26, 2.14, 35.49], [-10.41, 2.17, 34.42], [-6.82, 0.37, 33.43], [-8.34, 2.17, 33.12], [-9.87, 0.36, 32.92], [-6.1, 2.02, 31.98], [-6.23, 5.71, 43.77], [-1.85, 5.7, 43.29], [-3.34, 7.49, 43.36], [-5.5, 7.49, 42.26], [-1.66, 5.71, 41.04], [-3.31, 7.5, 40.92], [-4.98, 5.71, 40.74], [-1.19, 7.5, 39.53], [-3.36, 7.5, 38.49], [-4.98, 5.71, 38.27], [-0.67, 5.71, 38.04], [-2.87, 5.72, 36.96], [-5.13, 5.72, 35.92], [-0.71, 5.66, 35.64], [-2.32, 7.48, 35.45], [-4.45, 7.33, 34.37], [-0.82, 5.65, 33.21], [-2.33, 7.52, 33.09], [-3.68, 5.69, 32.57], [-11.79, 7.46, 32.23], [-0.3, 7.49, 43.77], [-7.78, 7.49, 43.29], [-9.27, 9.27, 43.36], [-11.43, 9.28, 42.26], [-7.59, 7.5, 41.04], [-9.24, 9.28, 40.92], [-10.91, 7.49, 40.74], [-7.13, 9.28, 39.53], [-9.29, 9.28, 38.49], [-10.91, 7.5, 38.27], [-6.6, 7.5, 38.04], [-8.79, 7.46, 36.97], [-10.99, 7.47, 35.88], [-6.67, 7.56, 35.59], [-8.35, 9.27, 35.48], [-10.47, 9.11, 34.26], [-6.63, 7.57, 33.17], [-8.3, 9.29, 33.13], [-9.6, 7.47, 32.53], [-6.06, 9.45, 31.97]], "relaxed_positions_A": [[-7.9, 6.6, 6.63], [-5.93, 6.92, 7.96], [-5.93, 9.19, 9.11], [-5.94, 4.71, 9.83], [-7.91, 9.35, 10.67], [-7.91, 3.4, 10.83], [-7.9, 6.92, 11.49], [-7.91, 1.15, 11.97], [-5.93, 6.64, 13.1], [-5.93, 1.64, 13.53], [-5.93, 9.06, 13.7], [-5.93, 4.07, 14.18], [-7.91, 9.42, 15.3], [-7.91, 3.71, 15.77], [-7.91, 6.99, 15.94], [-7.91, 1.28, 16.42], [-5.93, 6.62, 17.54], [-5.93, 1.64, 18.02], [-5.93, 9.06, 18.19], [-5.93, 4.07, 18.66], [-7.91, 9.42, 19.79], [-7.91, 3.71, 20.26], [-7.91, 6.99, 20.43], [-7.91, 1.28, 20.91], [-5.93, 6.62, 22.03], [-5.93, 1.64, 22.51], [-5.93, 9.06, 22.68], [-5.93, 4.07, 23.15], [-7.91, 9.42, 24.27], [-7.92, 3.79, 24.71], [-7.84, 6.99, 25.03], [-8.01, 1.33, 25.2], [-5.88, 6.35, 26.58], [-6.01, 1.53, 26.78], [-5.67, 7.86, 28.55], [-6.16, 3.87, 27.77], [-7.73, 9.24, 27.74], [-8.1, 3.44, 29.36], [-8.39, 0.91, 29.19], [-6.24, 0.34, 30.51], [-3.95, 6.6, 6.63], [-1.97, 6.92, 7.96], [-1.97, 9.19, 9.11], [-1.98, 4.71, 9.83], [-3.95, 9.35, 10.67], [-3.96, 3.4, 10.83], [-3.95, 6.92, 11.49], [-3.96, 1.15, 11.97], [-1.97, 6.64, 13.1], [-1.98, 1.64, 13.53], [-1.98, 9.06, 13.7], [-1.98, 4.07, 14.18], [-3.95, 9.42, 15.3], [-3.95, 3.71, 15.77], [-3.95, 6.99, 15.94], [-3.95, 1.28, 16.42], [-1.98, 6.62, 17.54], [-1.98, 1.64, 18.02], [-1.98, 9.06, 18.19], [-1.98, 4.07, 18.66], [-3.95, 9.42, 19.79], [-3.95, 3.71, 20.26], [-3.95, 6.99, 20.43], [-3.95, 1.28, 20.91], [-1.98, 6.62, 22.03], [-1.98, 1.64, 22.51], [-1.98, 9.06, 22.68], [-1.98, 4.07, 23.15], [-3.95, 9.42, 24.27], [-3.95, 3.84, 24.74], [-3.92, 6.98, 25.02], [-4.07, 1.37, 25.11], [-1.88, 6.62, 26.55], [-1.98, 1.76, 26.88], [-1.45, 8.66, 27.86], [-2.2, 4.2, 27.86], [-3.9, 9.5, 27.58], [-4.15, 3.6, 29.34], [-4.18, 1.04, 29.26], [-2.21, 0.2, 30.73], [-11.86, 6.6, 6.63], [-9.88, 6.92, 7.96], [-9.88, 9.19, 9.11], [-9.89, 4.71, 9.83], [-11.86, 9.35, 10.67], [-0.01, 3.4, 10.83], [-11.86, 6.92, 11.49], [-0.0, 1.15, 11.97], [-9.88, 6.64, 13.1], [-9.89, 1.64, 13.53], [-9.89, 9.06, 13.7], [-9.89, 4.07, 14.18], [0.0, 9.42, 15.3], [0.0, 3.71, 15.77], [0.0, 6.99, 15.94], [0.0, 1.28, 16.42], [-9.89, 6.62, 17.54], [-9.89, 1.64, 18.02], [-9.89, 9.06, 18.19], [-9.89, 4.07, 18.66], [0.0, 9.42, 19.79], [0.0, 3.71, 20.26], [0.0, 6.99, 20.43], [0.0, 1.28, 20.91], [-9.89, 6.62, 22.03], [-9.89, 1.64, 22.51], [-9.89, 9.06, 22.68], [-9.89, 4.07, 23.15], [0.0, 9.42, 24.27], [-0.01, 3.75, 24.7], [-11.78, 7.0, 24.94], [-0.06, 1.31, 25.24], [-9.85, 6.35, 26.49], [-9.98, 1.54, 26.86], [-9.47, 7.55, 28.6], [-10.03, 3.94, 27.8], [-11.7, 8.1, 29.88], [-0.19, 3.8, 29.51], [-0.69, 1.35, 29.14], [-10.72, 10.69, 29.99], [-6.25, 2.14, 43.81], [-1.87, 2.13, 43.34], [-3.36, 3.92, 43.4], [-5.52, 3.92, 42.3], [-1.68, 2.14, 41.08], [-3.33, 3.93, 40.96], [-5.0, 2.14, 40.78], [-1.21, 3.93, 39.57], [-3.38, 3.93, 38.53], [-5.0, 2.14, 38.31], [-0.69, 2.14, 38.08], [-2.85, 2.12, 36.99], [-4.95, 2.17, 35.8], [-0.72, 2.22, 35.59], [-2.38, 3.93, 35.5], [-4.46, 4.14, 34.33], [-0.56, 2.19, 33.12], [-2.27, 3.79, 33.17], [-3.95, 2.22, 32.81], [-0.05, 4.0, 31.77], [-0.32, 3.92, 43.81], [-7.8, 3.92, 43.34], [-9.29, 5.7, 43.4], [-11.45, 5.71, 42.3], [-7.61, 3.93, 41.08], [-9.26, 5.71, 40.96], [-10.93, 3.92, 40.78], [-7.15, 5.71, 39.57], [-9.31, 5.71, 38.53], [-10.93, 3.93, 38.31], [-6.62, 3.93, 38.08], [-8.77, 3.97, 37.0], [-10.87, 3.98, 35.8], [-6.65, 3.87, 35.6], [-8.31, 5.72, 35.44], [-10.45, 5.84, 34.17], [-6.6, 3.86, 33.13], [-8.2, 5.64, 33.12], [-9.81, 3.94, 32.7], [-5.82, 5.72, 32.2], [-6.25, 9.27, 43.81], [-1.87, 9.27, 43.34], [-3.36, 0.35, 43.4], [-5.52, 0.36, 42.3], [-1.68, 9.28, 41.08], [-3.33, 0.36, 40.96], [-5.0, 9.27, 40.78], [-1.21, 0.36, 39.57], [-3.38, 0.36, 38.53], [-5.0, 9.28, 38.31], [-0.69, 9.28, 38.08], [-2.86, 9.27, 36.97], [-4.94, 9.24, 35.8], [-0.69, 9.29, 35.69], [-2.32, 0.37, 35.4], [-4.52, 0.35, 34.25], [-0.76, 9.28, 33.28], [-2.31, 0.46, 33.02], [-3.91, 9.19, 32.79], [-0.02, 0.28, 31.88], [-0.32, 0.35, 43.81], [-7.8, 0.35, 43.34], [-9.29, 2.13, 43.4], [-11.45, 2.14, 42.3], [-7.61, 0.36, 41.08], [-9.26, 2.14, 40.96], [-10.93, 0.36, 40.78], [-7.15, 2.14, 39.57], [-9.31, 2.14, 38.53], [-10.93, 0.36, 38.31], [-6.62, 0.36, 38.08], [-8.81, 0.35, 37.0], [-10.96, 0.35, 35.85], [-6.59, 0.34, 35.78], [-8.26, 2.14, 35.53], [-10.38, 2.13, 34.41], [-6.83, 0.37, 33.48], [-8.29, 2.2, 33.18], [-9.79, 0.35, 32.9], [-6.06, 1.93, 32.02], [-6.25, 5.7, 43.81], [-1.87, 5.7, 43.34], [-3.36, 7.48, 43.4], [-5.52, 7.49, 42.3], [-1.68, 5.71, 41.08], [-3.33, 7.49, 40.96], [-5.0, 5.71, 40.78], [-1.21, 7.49, 39.57], [-3.38, 7.49, 38.53], [-5.0, 5.71, 38.31], [-0.69, 5.71, 38.08], [-2.87, 5.73, 36.99], [-5.14, 5.72, 35.94], [-0.69, 5.63, 35.68], [-2.3, 7.47, 35.46], [-4.43, 7.3, 34.37], [-0.81, 5.64, 33.22], [-2.3, 7.54, 33.11], [-3.63, 5.69, 32.56], [-11.74, 7.44, 32.28], [-0.32, 7.49, 43.81], [-7.8, 7.48, 43.34], [-9.29, 9.27, 43.4], [-11.45, 9.27, 42.3], [-7.61, 7.49, 41.08], [-9.26, 9.28, 40.96], [-10.93, 7.49, 40.78], [-7.15, 9.28, 39.57], [-9.31, 9.28, 38.53], [-10.93, 7.49, 38.31], [-6.62, 7.49, 38.08], [-8.79, 7.45, 37.02], [-10.96, 7.46, 35.88], [-6.66, 7.58, 35.6], [-8.37, 9.26, 35.52], [-10.46, 9.12, 34.25], [-6.59, 7.56, 33.16], [-8.26, 9.26, 33.19], [-9.54, 7.45, 32.5], [-6.02, 9.49, 32.02]], "largest_force_eV_per_A": 0.07}, "notes_on_the_results": {"warnings": ["InS's bare levels, and so the dipole, are those of its partly filled plane, and may be far from a real surface's. So may the line-up, where the crystals hardly bond.", "The Fermi level has reached r²SCAN's own conduction band, whose carriers hold it back, so the barriers are less sure. The edges are read just behind the relaxed atoms.", "The joined cell has rearranged, moving an atom of S in InS by 2.4 Å, and another search could end elsewhere.", "Alone, the slab of NiAs has rearranged, moving an atom of Ni by 2.0 Å. Its bare levels are that slab's, and the work is measured against it.", "The joined cell is the search's own, and wasn't started again from the lower bare film, so it may not be the lowest. A lower one would have a higher work, and could have another line-up and dipole.", "The comparison with measurements had each search's own bare slabs and joined cell, so it doesn't test a work that is found this way.", "The comparison with measurements had no search of the whole zone, and took every spin–orbit shift from r²SCAN, so it doesn't test how the edges of InS are found here."]}, "run_times": ["structure search with the learned potential PET-MAD and D3 (240 atoms): 468 s on 16 vCPUs (Intel Xeon).", "r²SCAN+rVV10 potentials and edges of a bulk crystal in our DFT code (8 atoms): 10 s on 16 vCPUs (Intel Xeon).", "HSE06 band edges of a bulk crystal in our DFT code (8 atoms): 8 s on 16 vCPUs (AMD EPYC).", "r²SCAN+rVV10 relaxation of a slab in our DFT code, 5 runs (120 to 240 atoms): 122 to 1,682 s each on 16 vCPUs (AMD EPYC, Intel Xeon).", "r²SCAN+rVV10 single point of a slab in our DFT code, 3 runs (120 to 240 atoms): 225 to 1,931 s each on 60 vCPUs (Intel Xeon).", "r²SCAN+rVV10 single point of a slab in our DFT code, 2 runs (120 atoms): 288 to 824 s each on 16 vCPUs (AMD EPYC).", "r²SCAN+rVV10 relaxation of the film that starts from the table's slab in our DFT code (120 atoms): 196 s on 16 vCPUs (Intel Xeon).", "r²SCAN+rVV10 single point of the film that starts from the table's slab in our DFT code (120 atoms): 412 s on 16 vCPUs (Intel Xeon).", "HSE06 band edges of InS, at listed points and over the zone, in our DFT code (8 atoms): 11 s on 16 vCPUs (AMD EPYC)."]}